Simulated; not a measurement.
{"material": "P6/mmm HfB₂(0001) on Cmc2₁ Zn₂PN₃(100)", "family": "metals on semiconductors and insulators", "design": {"substrate": "Zn2PN3", "film": "HfB2", "fit": 1}, "method": "One abrupt interface between two stoichiometric slabs in vacuum, at 0 K, with the film strained to the substrate. Indices are on the axes of each space group's standard setting. Each crystal was relaxed beforehand in r²SCAN+rVV10 in VASP. The learned potential PET-MAD ranked its faces and endings, and with D3 chose the arrangement, and but for magnetic metals and some other magnets set the film's thinning and inner displacements and each slab's far face, which DFT holds as they are. r²SCAN+rVV10 in our DFT code (PAW, 480 eV, dipole correction) relaxed up to 6 Å on each side of the interface, and the same atoms of each slab alone, for up to three pairs of endings. The values are those of the pair with the highest work of separation less the cost of its two cuts, which is the potential's less what the bare slabs gain in DFT. Band edges are those of the unstrained bulk crystals in HSE06, plus any spin–orbit shift from r²SCAN in VASP, lined up by the atoms' potentials in each slab's middle, and followed to the interface along any field there.", "check_against_measurements": {"summary": "The barriers were compared with published measurements on 249 pairs, whatever face was measured and with a pair's two barriers related by its measured gap, and were 0.45 eV off for electrons and 0.53 for holes (root mean square), with the largest misses on wide gaps. Their differences between two substrates under one metal beat predicting none, though for electrons only narrowly without the gaps of over 5 eV, but those between two metals on one substrate didn't: they were 0.44 eV off against 0.38, though 70% of those measured at 0.2 eV or more had the right sign. The works were compared with those of 62 pairs, mostly from liquid drops on ceramics or glass and then raised by 28% (the median by which the solid metals' calculated surface energies exceed their liquids' measured surface tensions), and were 0.76 J/m² too high on average, most of all on nitrides, SiC and diamond, and their differences were worse than predicting none (1.04 against 0.54 J/m²). The dipole is unchecked. Where two metals' barriers were calculated to differ by 0.65 eV or more, the measured difference was typically a third of that, so a ranking of metals is the calculation's, and may not hold in real contacts. The 25 electron barriers that were calculated at 0.6 eV or less, with 1.5 eV or more for holes, were 0.5 eV too low on average. About a fifth of the library was added after this comparison: most of its magnets, ordered alloys and semimetals, every crystal of over 24 atoms, and those with Pr, Nd or a noble gas. Eleven electron barriers with those metals, seven of them Cr's, were then 0.77 eV off, or 0.43 without Cr on BN, which was 2.2 eV too low. Three more were stopped unfinished.", "properties": {"electron barrier": {"bar": "missed, with an error in a change of substrate of 0.63 eV, against a bar of 0.40 and 1.31 for predicting no change", "least_change_taken_as_resolved": "0.65 eV"}, "hole barrier": {"bar": "missed, with an error in a change of substrate of 0.80 eV, against a bar of 0.40 and 1.71 for predicting no change", "least_change_taken_as_resolved": "0.8 eV"}}, "failed": {"a barrier's change between two metals on one substrate": "an error of 0.44 eV, against a bar of 0.40 and 0.38 for predicting no change", "work of separation": "an error in a change of 1.04 J/m², against a bar of 0.45 and 0.54 for predicting no change"}}, "known_limit": "Against measurements of liquid metals on crystals with a gap, this method's works of separation did worse than predicting no change. They are those of ideal, clean faces, and can be many times the measured ones, above all on diamond, SiC and nitrides.", "warnings": ["Nothing tests how far the two crystals would react in time, or whether this interface could be grown. Other faces, endings or oxygen contents can give very different values."], "substrate": {"formula": "Zn2PN3", "space_group": "Cmc2_1", "lattice_lengths_A": [9.309, 5.438, 4.92], "face": "(100)", "cells_in_the_ending": 1, "outer_planes_before_relaxing": "Zn₂N₂, P₂N₂ at 1.5 Å, Zn₂N₂ at 3.0 Å", "on_the_relaxed_bare_face": "each element's outermost atom lies at a depth of 0.0 Å for N, 0.1 Å for Zn and 1.3 Å for P", "hse06_gap_eV": 4.21, "r2scan_rvv10_gap_without_spin_orbit_coupling_eV": 3.13, "spin_orbit_coupling_included": true, "bare_ionisation_energy_eV": 6.09, "bare_electron_affinity_eV": 1.87}, "film": {"formula": "HfB2", "space_group": "P6/mmm", "lattice_lengths_A": [3.133, 3.133, 3.475], "face": "(0001)", "cells_in_the_ending": 1, "outer_planes_before_relaxing": "Hf, B₂ at 1.7 Å", "on_the_relaxed_bare_face": "each element's outermost atom lies at a depth of 0.0 Å for Hf and 1.6 Å for B", "note": "The lattice lengths are the unstrained crystal's, and the bare levels the strained film's.", "bare_work_function_eV": 4.87}, "fit": "6 cells of HfB₂(0001) on 2 of Zn₂PN₃(100), with [1-100] along [010], in 53.5 Å² and 168 atoms; the film is strained by +4.7% and +0.2% in the plane and −0.8% along its normal", "values": {"electron_barrier_eV": 1.49, "hole_barrier_eV": 2.72, "work_of_separation_J_per_m2": 2.79, "shortest_distance_across_A": 2.36, "interface_dipole_eV": 1.5}, "standard_errors": {}, "definitions": {"electron_barrier_eV": "The substrate's conduction edge less the Fermi level.", "hole_barrier_eV": "The Fermi level less the substrate's valence edge.", "work_of_separation_J_per_m2": "The energy to part the interface into two relaxed slabs, with the film still strained.", "shortest_distance_across_A": "The shortest distance between an atom of the substrate and one of the film.", "interface_dipole_eV": "How far joining raises the film's levels against the substrate's, from where a common vacuum level puts them."}, "search": ["the learned potential PET-MAD, with D3's dispersion, relaxed 32 placings of 2 pairs of endings, and has a work of separation of 3.14 J/m² for this one", "Zn₂PN₃ ends, before relaxing and in one cell of its face, in Zn₂N₂, P₂N₂ at 1.5 Å, Zn₂N₂ at 3.0 Å", "HfB₂ ends, before relaxing and in one cell of its face, in Hf, B₂ at 1.7 Å"], "other_endings": ["in the same DFT with HfB₂ ending in B₂, Hf at 1.7 Å, which ranks 0.85 J/m² behind: electron barrier 1.44 eV, hole barrier 2.77 eV, dipole +2.75 eV and work of separation 1.94 J/m², with a bare work function of 6.07 eV for HfB₂ and B–N nearest across (its joined cell's furthest atom, of B, moved 0.30 Å)"], "bonding": "shortest distance across 2.36 Å (Hf–N, the film's atom first); contacts within 1.17 times their covalent radii and 0.7 Å of both atoms' shortest: Hf–N 15.0 per nm² at 2.36–2.78 Å, Hf–Zn 22.4 per nm² at 2.54–2.93 Å", "structure": {"cell_A": [[0.0, 5.438, 0.0], [-9.84, 0.0, 0.0], [0.0, 0.0, 44.8]], "symbols": "Zn Zn N N P P N N N N Zn Zn Zn Zn N N P P N N N N Zn Zn Zn Zn N N P P N N N N Zn Zn Zn Zn N N P P N N N N Zn Zn Zn Zn N N P P N N N N Zn Zn Zn Zn N N P P N N N N Zn Zn Zn Zn N N P P N N N N Zn Zn Zn Zn N N P P N N N N Zn Zn B B Hf B B Hf B B Hf B B Hf B B Hf B B Hf B B Hf B B Hf B B Hf B B Hf B B Hf B B Hf B B Hf B B Hf B B Hf B B Hf B B Hf B B Hf B B Hf B B Hf B B Hf B B Hf B B Hf B B Hf", "substrate_atoms": 96, "positions_from_the_learned_potential_A": [[-2.37, 3.49, 7.19], [-9.75, 1.95, 7.19], [-0.47, 3.79, 7.11], [-2.93, 1.64, 7.11], [-2.53, 0.88, 8.46], [-0.07, 4.56, 8.46], [-0.81, 0.65, 8.47], [-3.27, 4.79, 8.48], [-2.92, 1.65, 9.83], [-0.46, 3.79, 9.83], [-9.83, 1.85, 10.06], [-2.45, 3.58, 10.06], [-2.46, 0.87, 11.61], [-0.0, 4.57, 11.61], [-0.47, 1.07, 11.81], [-2.93, 4.37, 11.81], [-2.52, 3.59, 13.15], [-0.06, 1.85, 13.15], [-0.82, 3.36, 13.15], [-3.28, 2.08, 13.15], [-2.93, 4.37, 14.5], [-0.47, 1.07, 14.5], [-0.0, 4.57, 14.69], [-2.46, 0.87, 14.69], [-2.46, 3.58, 16.27], [-0.0, 1.85, 16.27], [-0.47, 3.79, 16.46], [-2.93, 1.65, 16.46], [-2.52, 0.87, 17.81], [-0.06, 4.57, 17.81], [-0.82, 0.64, 17.81], [-3.28, 4.79, 17.81], [-2.89, 1.67, 19.16], [-0.47, 3.78, 19.17], [-0.04, 1.83, 19.41], [-2.47, 3.62, 19.36], [-2.39, 0.88, 20.91], [-9.82, 4.56, 20.91], [-0.46, 1.0, 21.35], [-2.92, 4.44, 21.18], [-2.5, 3.6, 22.48], [-0.01, 1.88, 22.62], [-0.79, 3.37, 22.44], [-3.29, 2.1, 22.28], [-2.86, 4.22, 23.94], [-0.23, 1.35, 24.18], [-0.06, 4.67, 23.88], [-3.23, 1.09, 23.99], [-7.29, 3.49, 7.19], [-4.83, 1.95, 7.19], [-5.39, 3.79, 7.11], [-7.85, 1.64, 7.11], [-7.45, 0.88, 8.46], [-4.99, 4.56, 8.46], [-5.73, 0.65, 8.47], [-8.19, 4.79, 8.48], [-7.84, 1.65, 9.83], [-5.38, 3.79, 9.83], [-4.91, 1.85, 10.06], [-7.37, 3.58, 10.06], [-7.38, 0.87, 11.61], [-4.92, 4.57, 11.61], [-5.39, 1.07, 11.81], [-7.85, 4.37, 11.81], [-7.44, 3.59, 13.15], [-4.98, 1.85, 13.15], [-5.74, 3.36, 13.15], [-8.2, 2.08, 13.15], [-7.85, 4.37, 14.5], [-5.39, 1.07, 14.5], [-4.92, 4.57, 14.69], [-7.38, 0.87, 14.69], [-7.38, 3.58, 16.27], [-4.92, 1.85, 16.27], [-5.39, 3.79, 16.46], [-7.85, 1.65, 16.46], [-7.44, 0.87, 17.81], [-4.98, 4.57, 17.81], [-5.74, 0.64, 17.81], [-8.2, 4.79, 17.81], [-7.89, 1.67, 19.15], [-5.4, 3.77, 19.14], [-4.89, 1.87, 19.23], [-7.39, 3.59, 19.35], [-7.41, 0.87, 20.88], [-4.9, 4.55, 20.88], [-5.41, 1.02, 20.92], [-7.85, 4.4, 21.16], [-7.43, 3.6, 22.48], [-4.97, 1.76, 22.24], [-5.75, 3.26, 22.35], [-8.16, 2.08, 22.42], [-7.79, 4.31, 23.92], [-5.21, 0.78, 23.51], [-4.98, 4.18, 23.92], [-7.12, 1.04, 23.9], [-6.77, 4.92, 37.69], [-8.41, 3.99, 37.69], [-6.78, 3.1, 36.13], [-6.78, 4.91, 34.39], [-8.42, 4.0, 34.39], [-6.78, 3.1, 32.69], [-6.78, 4.91, 30.97], [-8.42, 4.0, 30.97], [-6.78, 3.11, 29.25], [-6.77, 4.94, 27.53], [-8.43, 3.97, 27.54], [-6.8, 3.17, 25.87], [-0.21, 4.92, 37.69], [-1.85, 3.99, 37.69], [-0.22, 3.1, 36.13], [-0.22, 4.91, 34.39], [-1.86, 4.0, 34.39], [-0.22, 3.1, 32.69], [-0.22, 4.91, 30.97], [-1.86, 4.0, 30.97], [-0.22, 3.08, 29.26], [-0.22, 4.87, 27.58], [-1.84, 3.97, 27.53], [-0.21, 2.96, 25.92], [-8.41, 2.2, 37.69], [-0.21, 1.27, 37.69], [-8.42, 0.38, 36.13], [-8.42, 2.19, 34.39], [-0.22, 1.28, 34.39], [-8.42, 0.38, 32.69], [-8.42, 2.19, 30.97], [-0.22, 1.28, 30.97], [-8.41, 0.37, 29.26], [-8.42, 2.18, 27.54], [-0.22, 1.24, 27.58], [-8.48, 0.33, 25.93], [-3.49, 4.92, 37.69], [-5.13, 3.99, 37.69], [-3.5, 3.1, 36.13], [-3.5, 4.91, 34.39], [-5.14, 4.0, 34.39], [-3.5, 3.1, 32.69], [-3.5, 4.91, 30.97], [-5.14, 4.0, 30.97], [-3.5, 3.11, 29.25], [-3.51, 4.94, 27.51], [-5.14, 4.04, 27.55], [-3.48, 3.15, 25.89], [-1.85, 2.2, 37.69], [-3.49, 1.27, 37.69], [-1.86, 0.38, 36.13], [-1.86, 2.19, 34.39], [-3.5, 1.28, 34.39], [-1.86, 0.38, 32.69], [-1.86, 2.19, 30.97], [-3.5, 1.28, 30.97], [-1.86, 0.37, 29.25], [-1.86, 2.16, 27.53], [-3.49, 1.29, 27.55], [-1.77, 0.31, 25.88], [-5.13, 2.2, 37.69], [-6.77, 1.27, 37.69], [-5.14, 0.38, 36.13], [-5.14, 2.19, 34.39], [-6.78, 1.28, 34.39], [-5.14, 0.38, 32.69], [-5.14, 2.19, 30.97], [-6.78, 1.28, 30.97], [-5.14, 0.39, 29.26], [-5.14, 2.24, 27.53], [-6.79, 1.3, 27.56], [-5.18, 0.51, 25.88]], "relaxed_positions_A": [[-2.37, 3.49, 7.19], [-9.75, 1.95, 7.19], [-0.47, 3.79, 7.11], [-2.93, 1.64, 7.11], [-2.53, 0.88, 8.46], [-0.07, 4.56, 8.46], [-0.81, 0.65, 8.47], [-3.27, 4.79, 8.48], [-2.92, 1.65, 9.83], [-0.46, 3.79, 9.83], [-9.83, 1.85, 10.06], [-2.45, 3.58, 10.06], [-2.46, 0.87, 11.61], [-0.0, 4.57, 11.61], [-0.47, 1.07, 11.81], [-2.93, 4.37, 11.81], [-2.52, 3.59, 13.15], [-0.06, 1.85, 13.15], [-0.82, 3.36, 13.15], [-3.28, 2.08, 13.15], [-2.93, 4.37, 14.5], [-0.47, 1.07, 14.5], [-0.0, 4.57, 14.69], [-2.46, 0.87, 14.69], [-2.46, 3.58, 16.27], [-0.0, 1.85, 16.27], [-0.47, 3.79, 16.46], [-2.93, 1.65, 16.46], [-2.52, 0.87, 17.81], [-0.06, 4.57, 17.81], [-0.82, 0.64, 17.81], [-3.28, 4.79, 17.81], [-2.89, 1.67, 19.16], [-0.47, 3.78, 19.17], [-0.03, 1.83, 19.43], [-2.46, 3.61, 19.37], [-2.4, 0.87, 20.93], [-9.83, 4.57, 20.94], [-0.46, 1.02, 21.34], [-2.92, 4.42, 21.16], [-2.52, 3.59, 22.48], [-0.02, 1.89, 22.64], [-0.81, 3.38, 22.44], [-3.3, 2.09, 22.29], [-2.9, 4.23, 23.92], [-0.23, 1.36, 24.19], [-0.07, 4.65, 23.92], [-3.19, 1.01, 23.99], [-7.29, 3.49, 7.19], [-4.83, 1.95, 7.19], [-5.39, 3.79, 7.11], [-7.85, 1.64, 7.11], [-7.45, 0.88, 8.46], [-4.99, 4.56, 8.46], [-5.73, 0.65, 8.47], [-8.19, 4.79, 8.48], [-7.84, 1.65, 9.83], [-5.38, 3.79, 9.83], [-4.91, 1.85, 10.06], [-7.37, 3.58, 10.06], [-7.38, 0.87, 11.61], [-4.92, 4.57, 11.61], [-5.39, 1.07, 11.81], [-7.85, 4.37, 11.81], [-7.44, 3.59, 13.15], [-4.98, 1.85, 13.15], [-5.74, 3.36, 13.15], [-8.2, 2.08, 13.15], [-7.85, 4.37, 14.5], [-5.39, 1.07, 14.5], [-4.92, 4.57, 14.69], [-7.38, 0.87, 14.69], [-7.38, 3.58, 16.27], [-4.92, 1.85, 16.27], [-5.39, 3.79, 16.46], [-7.85, 1.65, 16.46], [-7.44, 0.87, 17.81], [-4.98, 4.57, 17.81], [-5.74, 0.64, 17.81], [-8.2, 4.79, 17.81], [-7.89, 1.66, 19.14], [-5.4, 3.77, 19.14], [-4.89, 1.87, 19.25], [-7.39, 3.58, 19.37], [-7.41, 0.88, 20.9], [-4.91, 4.54, 20.9], [-5.41, 1.02, 20.92], [-7.85, 4.4, 21.15], [-7.44, 3.6, 22.49], [-4.98, 1.75, 22.26], [-5.76, 3.25, 22.34], [-8.17, 2.09, 22.42], [-7.77, 4.33, 23.91], [-5.22, 0.76, 23.52], [-5.01, 4.16, 23.94], [-7.14, 1.04, 23.92], [-6.76, 4.91, 37.78], [-8.4, 3.97, 37.78], [-6.77, 3.08, 36.22], [-6.77, 4.9, 34.48], [-8.41, 3.98, 34.48], [-6.77, 3.08, 32.78], [-6.77, 4.9, 31.05], [-8.41, 3.99, 31.05], [-6.77, 3.09, 29.34], [-6.75, 4.93, 27.6], [-8.41, 3.97, 27.62], [-6.78, 3.15, 25.93], [-0.2, 4.91, 37.78], [-1.84, 3.97, 37.78], [-0.21, 3.08, 36.22], [-0.21, 4.9, 34.48], [-1.85, 3.98, 34.48], [-0.21, 3.08, 32.78], [-0.21, 4.9, 31.05], [-1.85, 3.99, 31.05], [-0.21, 3.07, 29.34], [-0.21, 4.86, 27.66], [-1.84, 3.96, 27.61], [-0.2, 2.94, 25.98], [-8.4, 2.19, 37.78], [-0.2, 1.25, 37.78], [-8.41, 0.36, 36.22], [-8.41, 2.18, 34.48], [-0.21, 1.26, 34.48], [-8.41, 0.37, 32.78], [-8.41, 2.18, 31.05], [-0.21, 1.27, 31.05], [-8.41, 0.36, 29.34], [-8.4, 2.16, 27.61], [-0.21, 1.23, 27.66], [-8.47, 0.31, 25.99], [-3.48, 4.91, 37.78], [-5.12, 3.97, 37.78], [-3.49, 3.08, 36.22], [-3.49, 4.9, 34.48], [-5.13, 3.98, 34.48], [-3.49, 3.08, 32.78], [-3.49, 4.9, 31.05], [-5.13, 3.99, 31.05], [-3.49, 3.09, 29.34], [-3.5, 4.93, 27.59], [-5.13, 4.03, 27.61], [-3.47, 3.14, 25.93], [-1.84, 2.19, 37.78], [-3.48, 1.25, 37.78], [-1.85, 0.36, 36.22], [-1.85, 2.18, 34.48], [-3.49, 1.26, 34.48], [-1.85, 0.37, 32.78], [-1.85, 2.18, 31.05], [-3.49, 1.27, 31.05], [-1.85, 0.36, 29.34], [-1.86, 2.15, 27.6], [-3.49, 1.28, 27.62], [-1.74, 0.29, 25.95], [-5.12, 2.19, 37.78], [-6.76, 1.25, 37.78], [-5.13, 0.36, 36.22], [-5.13, 2.18, 34.48], [-6.77, 1.26, 34.48], [-5.13, 0.37, 32.78], [-5.13, 2.18, 31.05], [-6.77, 1.27, 31.05], [-5.13, 0.38, 29.34], [-5.13, 2.23, 27.61], [-6.77, 1.29, 27.63], [-5.16, 0.52, 25.93]], "largest_force_eV_per_A": 0.075}, "run_times": ["structure search with the learned potential PET-MAD and D3 (168 atoms): 349 s on 16 vCPUs (AMD EPYC).", "r²SCAN+rVV10 potentials and edges of a bulk crystal in our DFT code (12 atoms): 5 s on 16 vCPUs (AMD EPYC).", "HSE06 band edges of a bulk crystal in our DFT code (12 atoms): 9 s on 16 vCPUs (AMD EPYC).", "r²SCAN+rVV10 relaxation of a slab in our DFT code, 5 runs (72 to 168 atoms): 74 to 906 s each on 16 vCPUs (AMD EPYC, Intel Xeon).", "r²SCAN+rVV10 single point of a slab in our DFT code, 5 runs (72 to 168 atoms): 54 to 498 s each on 16 vCPUs (AMD EPYC)."]}